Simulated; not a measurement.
{"property": "segregation of a dopant, solute or vacancy to a planar fault", "host": "Si", "host_structure": "diamond-cubic", "fault": "coherent twin boundary on (1 1 1)", "guest": "Zr on a site of Si, neutral", "series": ["Guests on sites of Si at the coherent twin boundary on (1 1 1) in diamond-cubic Si"], "definition": "A segregation energy is that of the cell with the guest at a site, less that with it at the reference, 8.2 Å from the fault's middle. A negative one means that the fault binds the guest. The record is for this charge alone, which needn't be the stable one.", "method": "r²SCAN in VASP 6.6.1, with plane waves and PAW, in a fixed periodic cell of 288 sites, in which the faults lie 19 Å apart and the guest 13.3 Å from its images. The learned potential PET-MAD, which knows no charge, relaxed 24 starts, with the guest or its neighbours pushed off each site. r²SCAN relaxed every atom, from each ideal site and from a form off it, and from six pushes of the guest or a neighbour, shaken and without symmetry. It took the PAW files Si and Zr_sv, and our own optimiser moved the atoms. Any Bader charges are critic2's, on VASP's grid, and any moments are within the PAW spheres. The plane waves had a cutoff of 350 eV, with Gaussian smearing of 0.01 eV, and energies are taken to zero width. The k-mesh was 2×2×1, shifted off Γ. Each final structure was run with and without spin, unless it had closed shells and a gap of over 0.4 eV, and the lower state kept. HSE06 and PBEsol repeated the main sites as single points on r²SCAN's structures, at 350 and 350 eV. The structures were scaled by 0.999 for PBEsol, which brings the pure host to that functional's own volume. HSE06 began from r²SCAN's spin, at the one k-point (¼, ¼, ¼) and with a coarser grid for the orbitals, and its energies add r²SCAN's change from those to its own mesh and grid. There is no spin–orbit coupling, and no vibration or temperature. Neighbours are listed out to 2.87 Å, or to 1.22 times the nearest one's distance if that is more. The clean fault's and the perfect crystal's values are from smaller cells, with their own meshes and cutoffs.", "known_errors": "No segregation energy has been checked against a measurement. Wider or longer cells moved ten guests' energies by 0.003 eV (3%) on average, and at most by 0.019. A search with about three times the starts, and harder shakes, changed one of 32 cases drawn at random by over 0.01 eV: an interstitial H, by 0.08. None of those guests had a lone pair. Any checks and tests that are quoted were made in another program, our DFT code, on like cells. On 33 cases in semiconductors, the two programs' segregation energies differed on average by 0.005 eV (2%) in r²SCAN and 0.004 (2%) in HSE06, and at most by 0.04 of 1.5 eV.", "doubts": ["Some of these results are doubtful; see the notes after them."], "segregation_energy_on_the_site_nearest_the_fault's_middle_eV": {"r2SCAN": 0.049, "HSE06": 0.028, "PBEsol": 0.312}, "lowest_site_near_the_fault": {"height_ang": -1.97, "segregation_energy_eV": {"r2SCAN": -0.528, "HSE06": -0.523, "PBEsol": -0.577}}, "relaxation_volume_at_the_reference_from_the_cell's_pressure_r2SCAN_ang3": 6.6, "clean_fault_r2SCAN": {"energy_mJ_per_m2": 19.0, "expansion_along_the_normal_ang": 0.017, "volume_for_each_site_ang3": 20.14}, "perfect_crystal_r2SCAN": {"space_group": "Fd-3m (227)", "unstrained_cell_to_which_the_indices_refer": {"a_ang": 5.44, "b_ang": 5.44, "c_ang": 5.44, "alpha": 90.0, "beta": 90.0, "gamma": 90.0}, "bulk_modulus_at_fixed_shape_and_sites_GPa": 98, "unstrained_gap_on_its_own_denser_mesh_eV": 0.78}, "structures_r2SCAN": {"about": "The atoms are those nearest the guest, in Å from it, with z along the fault's normal.", "cell_ang": [[11.54, -6.663, 0.0], [0.0, 13.325, 0.0], [0.0, 0.0, 37.723]], "at_a_height_of_-1.19_ang": ["Zr 0.000 0.000 0.000", "Si -0.001 -0.002 2.591", "Si 2.114 1.220 -0.918", "Si -0.002 -2.442 -0.917", "Si -2.116 1.219 -0.917", "Si 1.947 3.375 -0.036", "Si 3.897 -0.002 -0.036", "Si 1.948 -3.377 -0.036", "Si -1.950 3.375 -0.036", "Si 1.958 1.129 3.178", "Si -3.899 -0.002 -0.036", "Si -1.951 -3.376 -0.036", "Si -0.002 -2.264 3.177", "Si -1.961 1.130 3.177", "Si 1.951 1.126 -3.242", "Si -0.001 -2.254 -3.242", "Si -1.952 1.126 -3.242"], "at_the_reference": ["Zr 0.000 0.000 0.000", "Si 0.887 0.512 2.331", "Si 0.853 -2.040 -1.260", "Si -1.341 1.759 -1.260", "Si 2.332 1.347 -0.956", "Si -1.136 -0.656 2.863", "Si -1.166 -2.929 -0.336", "Si -3.120 0.455 -0.336", "Si -1.154 -2.883 2.039", "Si -3.074 0.443 2.039", "Si -3.108 -1.794 -1.099", "Si 2.724 -2.999 -0.293", "Si -1.235 3.859 -0.293", "Si 2.748 -0.720 2.931", "Si 0.714 -1.863 -3.561", "Si 0.750 2.741 2.931", "Si -1.257 1.550 -3.561"]}, "notes_on_the_results": {"doubts": ["The lowest form found isn't the same at every site, so a lower one may have been missed at some.", "Every method takes the structures that r²SCAN prefers. At one or more sites, PBEsol probably prefers another form, so from its own lowest structures its energies would differ."]}, "run_times": ["r²SCAN relaxation of the perfect crystal, in VASP (2 atoms): 40 s on 16 vCPUs (AMD EPYC).", "r²SCAN relaxation of a fault, with single points of it and of the perfect crystal, in VASP (24 atoms): 175 s on 32 vCPUs (Intel Xeon).", "a search of a guest's sites and forms on the learned potential PET-MAD (288 atoms): 114 s on 16 vCPUs (Intel Xeon).", "r²SCAN runs of the wide cell without a guest, in VASP, 2 runs (288 atoms): 599 to 2,987 s each on 32 vCPUs (AMD EPYC, Intel Xeon).", "r²SCAN relaxation and single point of a guest at one site, in VASP, 48 runs (288 atoms): 2,059 to 9,361 s each on 32 vCPUs (AMD EPYC, Intel Xeon).", "HSE06 single points on r²SCAN's structures, in VASP, 3 runs (288 atoms): 2,765 to 3,644 s each on 32 vCPUs (AMD EPYC, Intel Xeon).", "PBEsol search for the perfect crystal's volume, in VASP (2 atoms): 10 s on 16 vCPUs (Intel Xeon).", "PBEsol single points on r²SCAN's structures, in VASP, 3 runs (288 atoms): 372 to 606 s each on 32 vCPUs (AMD EPYC, Intel Xeon)."]}